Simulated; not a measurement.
{"series": "Paramagnetic pairs with Y on a site of La in hexagonal La₂O₃, at the charge +1", "what_changes": "its partner (a small v is a vacancy)", "about": "These values are gathered from the members' own records, and the series may have further members that aren't given here. A pair of members is compared in the methods that have both. The methods disagree on it if two put it in opposite orders, each by more than any stated margin, and it's otherwise too close to tell if one is within that margin. Signs are counted likewise. A percentage is null where the mean size is within the margin. Agreement between methods doesn't show that they're right.", "quantities": [{"quantity": "the principal hyperfine coupling of ¹³⁹La, for the shell and along the axis where it's largest in HSE06, in MHz", "methods_and_checks": ["These are calculated by DFT in VASP, in HSE06, a dielectric-dependent PBE0, r²SCAN and PBEsol, all at HSE06's static structure, with no spin–orbit coupling. Even in the hybrids, a small isotropic part can be off by tens of per cent or more for that reason, as each record's tests on radicals show. Each cell has one k-point. For the same spin density a coupling goes as 1/S. Against measured couplings, HSE06's median error in size was 7% for nuclei other than transition-metal guests' own, which passed our check, and 39% for those, which missed it: d³ and d⁵ ions were too small, and the d⁷ and d⁸ ions of Co, Ni and Cu too large."], "members": [{"member": "Al_La, S = 1/2", "note": "perhaps not the lowest state", "HSE06": -33.0, "DD-PBE0": -33.0, "r²SCAN": -29.6, "PBEsol": -31.1}, {"member": "O_i, S = 1/2", "note": "never the lowest charge", "HSE06": -15.8, "DD-PBE0": -15.3, "r²SCAN": -14.8, "PBEsol": -10.5}, {"member": "Y_La, S = 1/2", "HSE06": 18.7, "DD-PBE0": 19.3, "r²SCAN": 23.8, "PBEsol": 21.0}, {"member": "v_O, S = 1/2", "note": "on site 1 of O's 2 kinds (6 La at a mean 2.73 Å in the crystal)", "HSE06": 173.0, "DD-PBE0": 173.0, "r²SCAN": 191.0}]}, {"quantity": "the principal hyperfine coupling of ¹⁷O, for the shell and along the axis where it's largest in HSE06, in MHz", "methods_and_checks": ["These are calculated by DFT in VASP, in HSE06, a dielectric-dependent PBE0, r²SCAN and PBEsol, all at HSE06's static structure, with no spin–orbit coupling. Even in the hybrids, a small isotropic part can be off by tens of per cent or more for that reason, as each record's tests on radicals show. Each cell has one k-point. For the same spin density a coupling goes as 1/S. Against measured couplings, HSE06's median error in size was 7% for nuclei other than transition-metal guests' own, which passed our check, and 39% for those, which missed it: d³ and d⁵ ions were too small, and the d⁷ and d⁸ ions of Co, Ni and Cu too large."], "members": [{"member": "Al_La, S = 1/2", "note": "perhaps not the lowest state", "HSE06": -272.0, "DD-PBE0": -266.0, "r²SCAN": -296.0, "PBEsol": -197.0}, {"member": "O_i, S = 1/2", "note": "never the lowest charge", "HSE06": -207.0, "DD-PBE0": -202.0, "r²SCAN": -203.0, "PBEsol": -144.0}, {"member": "Y_La, S = 1/2", "HSE06": -241.0, "DD-PBE0": -236.0, "r²SCAN": -257.0, "PBEsol": -182.0}, {"member": "v_O, S = 1/2", "note": "on site 1 of O's 2 kinds (6 La at a mean 2.73 Å in the crystal)", "HSE06": -8.96, "DD-PBE0": -8.94, "r²SCAN": -10.3, "PBEsol": -7.11}], "agreement": {"margin": 1.0, "all methods": {"on_each_member's_sign": {"agree": 4, "disagree": 0}, "on_each_pair's_order": {"agree": 6, "disagree": 0}}, "DD-PBE0 against HSE06": {"on_each_member's_sign": {"agree": 4, "disagree": 0}, "on_each_pair's_order": {"agree": 6, "disagree": 0}, "mean_difference": 4.01, "mean_absolute_difference_as_percent_of_the_mean_size": 2.2, "mean_absolute_difference_in_changes_between_members_as_percent_of_their_mean_size": 2.2}, "r²SCAN against HSE06": {"on_each_member's_sign": {"agree": 4, "disagree": 0}, "on_each_pair's_order": {"agree": 6, "disagree": 0}, "mean_difference": -9.34, "mean_absolute_difference_as_percent_of_the_mean_size": 6.2, "mean_absolute_difference_in_changes_between_members_as_percent_of_their_mean_size": 12.0}, "PBEsol against HSE06": {"on_each_member's_sign": {"agree": 4, "disagree": 0}, "on_each_pair's_order": {"agree": 6, "disagree": 0}, "mean_difference": 49.7, "mean_absolute_difference_as_percent_of_the_mean_size": 27.3, "mean_absolute_difference_in_changes_between_members_as_percent_of_their_mean_size": 27.1}}}]}